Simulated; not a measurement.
{"series": "Diffusion of F along the Σ11 (332)[1-10] symmetric tilt boundary of metals", "what_changes": "the host", "about": "These values are gathered from the members' own records, and the series may have further members that aren't given here. A pair of members is compared in the methods that have both. The methods disagree on it if two put it in opposite orders, each by more than any stated margin, and it's otherwise too close to tell if one is within that margin. Signs are counted likewise. A percentage is null where the mean size is within the margin. Agreement between methods doesn't show that they're right.", "quantities": [{"quantity": "activation energy in the easiest direction, in eV", "methods_and_checks": ["r²SCAN forms and saddles in the DFT code, from a learned potential's search, with the other methods as single points on those structures, scaled to their own lattices. They're at 0 K, with one defect in a small periodic cell. Each activation energy counts from the lowest state in its own cell, so a boundary that binds the mover can have a higher one than the crystal and still carry more. H, B, C, N and O were made to travel only as interstitials. This sort missed its lab check, of activation energies in metals. Differences between guests in one metal were off by 0.41 eV, or 148% of their measured size. Differences between metals' self-diffusion were off by 0.50 eV, or 54% of their measured size. Most guests' measurements are of the triple product, which includes segregation, and were compared with the route's top over the guest in the perfect crystal. The median of three of our higher-energy boundaries stood for a polycrystal. Each was taken in its easiest direction, though a real polycrystal needs the harder ones too."], "members": [{"member": "Mo (bcc)", "r²SCAN": 1.02, "PBEsol": 0.94, "RPBE": 0.86}, {"member": "W (bcc)", "r²SCAN": 1.06, "PBEsol": 0.96, "RPBE": 0.93}], "agreement": {"margin": 0.05, "all methods": {"on_each_member's_sign": {"agree": 2, "disagree": 0}, "on_each_pair's_order": {"agree": 0, "disagree": 0, "too_close_to_tell": 1}}, "PBEsol against r²SCAN": {"on_each_member's_sign": {"agree": 2, "disagree": 0}, "on_each_pair's_order": {"agree": 0, "disagree": 0, "too_close_to_tell": 1}, "mean_difference": -0.09, "mean_absolute_difference_as_percent_of_the_mean_size": 8.7, "mean_absolute_difference_in_changes_between_members_as_percent_of_their_mean_size": null}, "RPBE against r²SCAN": {"on_each_member's_sign": {"agree": 2, "disagree": 0}, "on_each_pair's_order": {"agree": 0, "disagree": 0, "too_close_to_tell": 1}, "mean_difference": -0.145, "mean_absolute_difference_as_percent_of_the_mean_size": 13.9, "mean_absolute_difference_in_changes_between_members_as_percent_of_their_mean_size": null}}}, {"quantity": "segregation energy of the lowest state, in eV (negative where it's bound)", "methods_and_checks": ["r²SCAN forms and saddles in the DFT code, from a learned potential's search, with the other methods as single points on those structures, scaled to their own lattices. They're at 0 K, with one defect in a small periodic cell. Each activation energy counts from the lowest state in its own cell, so a boundary that binds the mover can have a higher one than the crystal and still carry more. H, B, C, N and O were made to travel only as interstitials. This sort missed its lab check, of activation energies in metals. Differences between guests in one metal were off by 0.41 eV, or 148% of their measured size. Differences between metals' self-diffusion were off by 0.50 eV, or 54% of their measured size. Most guests' measurements are of the triple product, which includes segregation, and were compared with the route's top over the guest in the perfect crystal. The median of three of our higher-energy boundaries stood for a polycrystal. Each was taken in its easiest direction, though a real polycrystal needs the harder ones too."], "members": [{"member": "Mo (bcc)", "r²SCAN": -2.44, "PBEsol": -2.29, "RPBE": -2.09}, {"member": "W (bcc)", "r²SCAN": -3.09, "PBEsol": -2.88, "RPBE": -2.71}], "agreement": {"margin": 0.05, "all methods": {"on_each_member's_sign": {"agree": 2, "disagree": 0}, "on_each_pair's_order": {"agree": 1, "disagree": 0}}, "PBEsol against r²SCAN": {"on_each_member's_sign": {"agree": 2, "disagree": 0}, "on_each_pair's_order": {"agree": 1, "disagree": 0}, "mean_difference": 0.18, "mean_absolute_difference_as_percent_of_the_mean_size": 6.5, "mean_absolute_difference_in_changes_between_members_as_percent_of_their_mean_size": 9.2}, "RPBE against r²SCAN": {"on_each_member's_sign": {"agree": 2, "disagree": 0}, "on_each_pair's_order": {"agree": 1, "disagree": 0}, "mean_difference": 0.365, "mean_absolute_difference_as_percent_of_the_mean_size": 13.2, "mean_absolute_difference_in_changes_between_members_as_percent_of_their_mean_size": 4.6}}}, {"quantity": "activation energy in the easiest direction less the perfect crystal's, in eV", "methods_and_checks": ["r²SCAN forms and saddles in the DFT code, from a learned potential's search, with the other methods as single points on those structures, scaled to their own lattices. They're at 0 K, with one defect in a small periodic cell. Each activation energy counts from the lowest state in its own cell, so a boundary that binds the mover can have a higher one than the crystal and still carry more. H, B, C, N and O were made to travel only as interstitials. This sort missed its lab check, of activation energies in metals. Differences between guests in one metal were off by 0.41 eV, or 148% of their measured size. Differences between metals' self-diffusion were off by 0.50 eV, or 54% of their measured size. Most guests' measurements are of the triple product, which includes segregation, and were compared with the route's top over the guest in the perfect crystal. The median of three of our higher-energy boundaries stood for a polycrystal. Each was taken in its easiest direction, though a real polycrystal needs the harder ones too."], "members": [{"member": "Mo (bcc)", "r²SCAN": 0.45, "PBEsol": 0.29, "RPBE": 0.15}, {"member": "W (bcc)", "r²SCAN": 0.11, "PBEsol": -0.08, "RPBE": -0.21}], "agreement": {"margin": 0.05, "all methods": {"on_each_member's_sign": {"agree": 1, "disagree": 1}, "on_each_pair's_order": {"agree": 1, "disagree": 0}}, "PBEsol against r²SCAN": {"on_each_member's_sign": {"agree": 1, "disagree": 1}, "on_each_pair's_order": {"agree": 1, "disagree": 0}, "mean_difference": -0.175, "mean_absolute_difference_as_percent_of_the_mean_size": 62.5, "mean_absolute_difference_in_changes_between_members_as_percent_of_their_mean_size": 8.8}, "RPBE against r²SCAN": {"on_each_member's_sign": {"agree": 1, "disagree": 1}, "on_each_pair's_order": {"agree": 1, "disagree": 0}, "mean_difference": -0.31, "mean_absolute_difference_as_percent_of_the_mean_size": 110.7, "mean_absolute_difference_in_changes_between_members_as_percent_of_their_mean_size": 5.9}}}, {"quantity": "activation energy of that mover's dilute flux in the easiest direction less the perfect crystal's, in eV (with the segregation energy counted)", "methods_and_checks": ["r²SCAN forms and saddles in the DFT code, from a learned potential's search, with the other methods as single points on those structures, scaled to their own lattices. They're at 0 K, with one defect in a small periodic cell. Each activation energy counts from the lowest state in its own cell, so a boundary that binds the mover can have a higher one than the crystal and still carry more. H, B, C, N and O were made to travel only as interstitials. This sort missed its lab check, of activation energies in metals. Differences between guests in one metal were off by 0.41 eV, or 148% of their measured size. Differences between metals' self-diffusion were off by 0.50 eV, or 54% of their measured size. Most guests' measurements are of the triple product, which includes segregation, and were compared with the route's top over the guest in the perfect crystal. The median of three of our higher-energy boundaries stood for a polycrystal. Each was taken in its easiest direction, though a real polycrystal needs the harder ones too."], "members": [{"member": "Mo (bcc)", "r²SCAN": -1.99, "PBEsol": -2.0, "RPBE": -1.95}, {"member": "W (bcc)", "r²SCAN": -2.98, "PBEsol": -2.97, "RPBE": -2.92}], "agreement": {"margin": 0.05, "all methods": {"on_each_member's_sign": {"agree": 2, "disagree": 0}, "on_each_pair's_order": {"agree": 1, "disagree": 0}}, "PBEsol against r²SCAN": {"on_each_member's_sign": {"agree": 2, "disagree": 0}, "on_each_pair's_order": {"agree": 1, "disagree": 0}, "mean_difference": 0.0, "mean_absolute_difference_as_percent_of_the_mean_size": 0.4, "mean_absolute_difference_in_changes_between_members_as_percent_of_their_mean_size": 2.0}, "RPBE against r²SCAN": {"on_each_member's_sign": {"agree": 2, "disagree": 0}, "on_each_pair's_order": {"agree": 1, "disagree": 0}, "mean_difference": 0.05, "mean_absolute_difference_as_percent_of_the_mean_size": 2.0, "mean_absolute_difference_in_changes_between_members_as_percent_of_their_mean_size": 2.0}}}]}